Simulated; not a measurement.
{"formula": "Ca3HoSb3", "space_group": "Cc", "property": "orbital make-up of the electronic states", "method": {"name": "r²SCAN+rVV10, with Löwdin's projections of the states", "program": "our DFT code", "known_error": "In our tests on 61 crystals, our DFT code and VASP agreed within 0.05 eV on a centre and 1 point on a share nine times in ten, but another choice of orbitals often changes a share by 10 to 60% of itself, and typically moves a centre by 0.1 eV, or by 0.3 for an early metal's d and 0.7 for a metal's p."}, "notes": ["Our DFT code projects the states on free atoms' orbitals, made orthogonal by Löwdin's method, and our own script averages over energy, so counts and shares are approximate.", "A shell's centre is the mean energy of the middle 80% of its filled states, over all its element's atoms, and its marks are the means around their 10% and 90% points. Its count includes its share of the bonds, so a formally empty shell has one too.", "Energies are from the valence-band top, and states are counted down to −17 eV. A shell may have gaps between its marks, so its centre is a mean and needn't be a level. Weight in a distant band can pull a mark far out, and the centre too.", "The shares of the highest filled and the lowest empty state are means over any states that are degenerate with them. Those within 0.3 eV can differ, since a flatter band nearby can outweigh that state.", "The rest of the states lies in shells that aren't named, such as most elements' outer s, or in no orbital, as between the atoms. Most metals' empty p shells aren't projected on, so their neighbours' counts and shares take in part of that weight.", "The empty d shell of Ca is projected on for the shares, and not for the counts.", "The d shells of Ca and Ho are wide enough to take in part of the neighbours' states, so their weight in the filled states can be too high.", "These states are calculated without spin–orbit coupling, which would split Sb 5p.", "The remaining notes are on the crystal's structure and ground state.", "Ho is calculated as trivalent, with its 4f electrons held in the core, so their moment and levels are left out. Its PAW file is pslibrary's, regenerated with an added f projector that was set by agreement with VASP.", "Without spin–orbit coupling, a narrow gap in r²SCAN+rVV10 of a compound of Sb, Te, Hg or Tl can be too wide as well as too narrow.", "With spin–orbit coupling a gap in r²SCAN+rVV10 is usually too narrow, so it needn't be nearer the real one than the gap without.", "The ground state's values with spin–orbit coupling are our DFT code's without it, plus the changes that VASP finds in r²SCAN, since our DFT code can't add it with our PAW files that hold 4f electrons in the core."], "caution": "The crystal's structure or ground state is in some doubt; see the notes after the results.", "values": {"filled_shells": {"Ho 5d": {"electrons_per_atom": 2.0, "centre_eV": null, "lower_mark_eV": null, "upper_mark_eV": -1.0}, "Sb 5s": {"electrons_per_atom": 1.7, "centre_eV": -8.94, "lower_mark_eV": -9.5, "upper_mark_eV": -7.7}, "Sb 5p": {"electrons_per_atom": 4.6, "centre_eV": -2.06, "lower_mark_eV": -3.5, "upper_mark_eV": -0.9}}, "shares_within_0.3_eV_of_the_valence_band_top_percent": {"Sb 5p": 79, "Ca 3d": 11, "Ho 5d": 7, "the rest": 3}, "shares_within_0.3_eV_of_the_conduction_band_bottom_percent": {"Ho 5d": 51, "Ca 3d": 34, "Sb 5p": 5, "the rest": 10}, "shares_of_the_highest_filled_state_percent": {"Sb 5p": 88, "Ca 3d": 5, "Ho 5d": 4, "the rest": 2}, "shares_of_the_lowest_empty_state_percent": {"Ho 5d": 52, "Ca 3d": 32, "Sb 5p": 3, "the rest": 12}}, "structure": {"cell": {"a": 9.353, "b": 13.131, "c": 8.121, "beta": 125.07}, "sites": [["Ca", "4a", 0, 0.0005, 0], ["Ca", "4a", 0.1, 0.2481, 0.2121], ["Ca", "4a", 0.3141, 0.1791, 0.847], ["Ho", "4a", 0.0682, 0.4264, 0.8522], ["Sb", "4a", 0.2408, 0.3811, 0.603], ["Sb", "4a", 0.3188, 0.06, 0.483], ["Sb", "4a", 0.4268, 0.31, 0.2226]], "relaxed_in": "r²SCAN+rVV10", "starting_structure": "a guess, made by putting other elements into another crystal's structure, and relaxing or resizing it with learned potentials"}, "ground_state": {"method": "r²SCAN+rVV10", "program": "our DFT code", "energy_above_hull_meV_per_atom": 0, "magnetic_order_without_4f_moments": "none"}, "notes_on_the_results": {"notes": ["Part of Ho 5d lies far down, among the s bands, which pull its lower mark down to −7.7 eV, and can pull its centre too, which comes out at −2.57 eV, so neither is given as a value.", "The remaining notes are on the crystal's structure and ground state.", "The ground state's band edges weren't searched for again with spin–orbit coupling, so its gap with that may be too wide."]}, "run_times": {"this_property": ["Our DFT code, r²SCAN+rVV10 single point with density of states, 2 runs (14 atoms, 5×5×5 k-mesh, 9×9×9 k-mesh for the density of states): 3.0 to 5.2 min each on 16 vCPUs (Intel Xeon).", "Of these, the runs added for the analysis of the shells (methods run: r²SCAN+rVV10) used 47 vCPU-minutes.", "Of these, the runs added for the analysis of the band edges (methods run: r²SCAN+rVV10) used 82 vCPU-minutes.", "A calculation may also rest on runs that weren't added for it."]}}